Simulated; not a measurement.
{"formula": "LaAu2(SO4)4", "space_group": "C2/m", "property": "phonon spectrum", "method": {"name": "harmonic phonons by finite displacements in r²SCAN", "program": "The DFT code for the forces and phonopy 4.13 for the interpolation, with our own scripts for the force constants and sums", "known_error": "In our tests of r²SCAN on magnetic insulators, mostly with a U, the highest optical frequency at Γ, without any longitudinal shift, was typically 1% from the measured one and at worst 35% (17 crystals), and the entropy, which lacks the spins' part, up to 22% too low (4)."}, "notes": ["The force constants are from frozen waves at 6 distinct wavevectors, on a superlattice that is at least 12 Å across.", "The LO–TO splitting is from Born charges and ε∞ found by perturbation theory with PBEsol+U, on the crystal as relaxed in PBEsol+U, with a U of 2.5 eV on Au, so the longitudinal modes and the highest frequency are less sure than the rest.", "The optical frequencies at Γ are without the shift of the longitudinal modes.", "The sums over the modes are given whether or not the crystal survives to each temperature, and leave out anharmonicity, thermal expansion and the spins' part.", "An instability between the calculated wavevectors could be missed, as could a weak one to a uniform strain.", "The Debye temperature is that of a Debye spectrum with the same mean frequency, and can lie far from the usual one, which rests on the sound waves.", "Wavevectors q are in the reciprocal axes of the conventional cell.", "The values leave out spin–orbit coupling.", "The remaining notes are on the crystal's structure and ground state.", "r²SCAN can choose the wrong magnetic order, or give one to a crystal that really has none."], "caution": "Some of these results are doubtful; see the notes after them.", "structure": {"cell": {"a": 9.143, "b": 9.056, "c": 8.73, "beta": 108.98}, "sites": [["La", "2a", 0, 0, 0], ["Au", "2c", 0, 0, 0.5], ["Au", "2d", 0, 0.5, 0.5], ["S", "8j", 0.1683, 0.2519, 0.736], ["O", "8j", 0.0246, 0.3502, 0.675], ["O", "8j", 0.1397, 0.1632, 0.8626], ["O", "8j", 0.1795, 0.1589, 0.6001], ["O", "8j", 0.1934, 0.1572, 0.207]], "relaxed_in": "r²SCAN", "starting_structure": "a guess, made by putting other elements into another crystal's structure, and relaxing or resizing it with learned potentials"}, "values": {"has_imaginary_modes": false, "highest_frequency_cm-1": 1311, "optical_frequencies_at_gamma_cm-1": [73, 78, 87, 91, 93, 95, 96, 102, 108, 125, 128, 144, 152, 158, 165, 171, 175, 176, 187, 188, 197, 200, 230, 266, 276, 285, 289, 305, 313, 318, 405, 423, 432, 438, 502, 538, 542, 555, 559, 569, 575, 576, 577, 587, 589, 590, 651, 657, 686, 686, 890, 900, 938, 950, 1004, 1012, 1014, 1071, 1098, 1114, 1120, 1197, 1199, 1211, 1214, 1224], "highest_longitudinal_frequency_at_gamma_cm-1": 1273, "frequencies_at_zone_boundary_cm-1": {"q = (1, 0, 0)": [33, 46, 55, 66, 75, 82, 84, 90, 96, 106, 115, 115, 118, 124, 132, 152, 160, 167, 172, 177, 179, 184, 184, 196, 204, 230, 268, 279, 280, 293, 306, 317, 320, 395, 431, 432, 438, 510, 527, 552, 554, 554, 571, 572, 573, 581, 591, 592, 594, 642, 666, 679, 696, 896, 914, 929, 955, 1006, 1006, 1017, 1090, 1109, 1128, 1129, 1168, 1170, 1188, 1221, 1311], "q = (0, 0, 1/2)": [39, 40, 42, 60, 61, 75, 80, 91, 93, 102, 109, 110, 123, 133, 152, 156, 164, 168, 169, 171, 176, 188, 190, 210, 216, 232, 272, 276, 287, 299, 301, 318, 319, 396, 432, 432, 438, 502, 538, 543, 555, 557, 569, 573, 575, 580, 588, 590, 593, 654, 659, 685, 685, 894, 913, 934, 949, 1005, 1012, 1016, 1069, 1099, 1114, 1195, 1198, 1211, 1213, 1218, 1223], "q = (1, 0, 1/2)": [41, 44, 48, 73, 78, 91, 94, 99, 103, 103, 111, 116, 118, 133, 140, 146, 147, 152, 163, 174, 183, 184, 193, 196, 201, 231, 268, 280, 282, 296, 308, 310, 323, 403, 423, 433, 438, 510, 530, 551, 552, 557, 572, 576, 577, 578, 586, 592, 594, 641, 664, 679, 697, 889, 908, 934, 956, 1004, 1008, 1017, 1087, 1113, 1113, 1124, 1170, 1175, 1188, 1229, 1304], "q = (1/2, 1/2, 1/2)": [43, 54, 56, 67, 77, 81, 87, 92, 97, 97, 108, 121, 130, 142, 143, 158, 164, 165, 168, 171, 177, 180, 190, 191, 200, 218, 268, 275, 277, 301, 302, 314, 327, 412, 423, 431, 432, 530, 530, 536, 545, 566, 568, 571, 572, 579, 586, 588, 595, 660, 664, 681, 687, 901, 911, 937, 952, 1006, 1020, 1036, 1047, 1116, 1122, 1137, 1178, 1198, 1200, 1214, 1280], "q = (1/2, 1/2, 0)": [43, 52, 57, 68, 73, 75, 76, 88, 89, 111, 119, 123, 128, 138, 145, 158, 160, 167, 170, 175, 177, 181, 189, 190, 212, 223, 266, 273, 277, 300, 302, 307, 329, 411, 423, 431, 433, 529, 530, 536, 546, 566, 567, 572, 573, 584, 586, 587, 592, 660, 665, 682, 685, 898, 917, 939, 951, 1005, 1019, 1038, 1053, 1112, 1120, 1135, 1178, 1198, 1200, 1215, 1282]}, "dispersion_cm-1": {"(ζ, 0, 0)": {"ζ = 0": [0, 0, 0, 73, 78, 87, 91, 95, 95, 96, 102, 108, 128, 141, 144, 156, 158, 165, 171, 175, 186, 187, 188, 200, 200, 233, 266, 276, 289, 303, 305, 313, 318, 405, 423, 432, 438, 502, 538, 542, 555, 559, 569, 575, 576, 578, 587, 590, 595, 651, 657, 686, 689, 890, 916, 938, 950, 1004, 1012, 1014, 1071, 1098, 1114, 1134, 1197, 1199, 1211, 1224, 1270], "ζ = 1/2*": [43, 45, 58, 67, 75, 78, 91, 93, 95, 106, 112, 113, 116, 116, 140, 149, 161, 163, 165, 173, 179, 186, 187, 191, 207, 230, 270, 278, 280, 303, 311, 316, 318, 399, 428, 431, 438, 505, 532, 547, 553, 556, 570, 572, 575, 579, 590, 591, 595, 646, 662, 683, 692, 896, 916, 933, 954, 1004, 1009, 1014, 1082, 1102, 1121, 1129, 1184, 1193, 1201, 1211, 1294], "ζ = 1": [33, 46, 55, 66, 75, 82, 84, 90, 96, 106, 115, 115, 118, 124, 132, 152, 160, 167, 172, 177, 179, 184, 184, 196, 204, 230, 268, 279, 280, 293, 306, 317, 320, 395, 431, 432, 438, 510, 527, 552, 554, 554, 571, 572, 573, 581, 591, 592, 594, 642, 666, 679, 696, 896, 914, 929, 955, 1006, 1006, 1017, 1090, 1109, 1128, 1129, 1168, 1170, 1188, 1221, 1311]}, "(0, ζ, 0)": {"ζ = 0": [0, 0, 0, 73, 78, 88, 91, 93, 96, 96, 102, 108, 125, 128, 152, 154, 158, 165, 173, 175, 176, 188, 195, 197, 200, 230, 268, 276, 285, 289, 313, 318, 341, 405, 423, 432, 438, 502, 538, 545, 555, 559, 571, 575, 576, 577, 589, 590, 590, 651, 657, 685, 688, 900, 927, 938, 950, 1012, 1014, 1047, 1071, 1103, 1114, 1120, 1197, 1199, 1214, 1224, 1247], "ζ = 1/2*": [25, 43, 55, 67, 71, 87, 88, 94, 102, 103, 104, 117, 118, 139, 142, 155, 159, 167, 173, 175, 183, 184, 192, 193, 195, 218, 269, 274, 279, 301, 306, 313, 334, 410, 427, 427, 435, 526, 533, 533, 549, 565, 570, 571, 572, 580, 587, 588, 592, 657, 664, 683, 687, 903, 916, 937, 950, 1006, 1022, 1032, 1070, 1114, 1121, 1125, 1178, 1194, 1204, 1210, 1284], "ζ = 1": [33, 46, 55, 66, 75, 82, 84, 90, 96, 106, 115, 115, 118, 124, 132, 152, 160, 167, 172, 177, 179, 184, 184, 196, 204, 230, 268, 279, 280, 293, 306, 317, 320, 395, 431, 432, 438, 510, 527, 552, 554, 554, 571, 572, 573, 581, 591, 592, 594, 642, 666, 679, 696, 896, 914, 929, 955, 1006, 1006, 1017, 1090, 1109, 1128, 1129, 1168, 1170, 1188, 1221, 1311]}, "(0, 0, ζ)": {"ζ = 0": [0, 0, 0, 73, 78, 87, 91, 93, 95, 96, 102, 108, 127, 128, 144, 158, 165, 171, 173, 175, 181, 187, 188, 200, 214, 232, 266, 276, 289, 302, 305, 313, 319, 405, 423, 432, 438, 502, 538, 542, 556, 559, 569, 575, 576, 580, 587, 590, 591, 651, 657, 686, 686, 890, 912, 938, 950, 1004, 1012, 1014, 1071, 1098, 1114, 1197, 1199, 1208, 1211, 1214, 1224], "ζ = 1/4*": [20, 25, 38, 64, 74, 75, 86, 86, 94, 102, 115, 116, 118, 122, 151, 159, 164, 170, 171, 172, 176, 186, 191, 206, 215, 232, 268, 277, 288, 301, 303, 316, 319, 400, 428, 432, 438, 502, 538, 542, 556, 557, 569, 574, 575, 580, 589, 589, 592, 652, 658, 685, 686, 892, 912, 936, 950, 1004, 1012, 1015, 1070, 1098, 1114, 1196, 1198, 1211, 1212, 1215, 1224], "ζ = 1/2": [39, 40, 42, 60, 61, 75, 80, 91, 93, 102, 109, 110, 123, 133, 152, 156, 164, 168, 169, 171, 176, 188, 190, 210, 216, 232, 272, 276, 287, 299, 301, 318, 319, 396, 432, 432, 438, 502, 538, 543, 555, 557, 569, 573, 575, 580, 588, 590, 593, 654, 659, 685, 685, 894, 913, 934, 949, 1005, 1012, 1016, 1069, 1099, 1114, 1195, 1198, 1211, 1213, 1218, 1223]}}, "density_of_states": {"bin_width_cm-1": 100, "percent_of_modes": [13, 22, 8, 5, 6, 17, 6, 0, 1, 5, 6, 7, 4, 0]}, "mean_frequency_cm-1": 490, "mean_frequency_by_element_cm-1": {"La": 123, "Au": 127, "S": 672, "O": 513}, "debye_temperature_of_the_mean_frequency_K": 940, "widest_gap_cm-1": 192, "branch_groups": [{"branches": 26, "range_cm-1": [0, 233], "kinetic_energy_percent": {"O": 57, "Au": 20, "S": 12, "La": 11}}, {"branches": 7, "range_cm-1": [266, 341], "kinetic_energy_percent": {"O": 77, "S": 13}}, {"branches": 1, "range_cm-1": [395, 413], "kinetic_energy_percent": {"O": 99}}, {"branches": 3, "range_cm-1": [423, 438], "kinetic_energy_percent": {"O": 99}}, {"branches": 12, "range_cm-1": [502, 596], "kinetic_energy_percent": {"O": 80, "S": 19}}, {"branches": 2, "range_cm-1": [641, 666], "kinetic_energy_percent": {"O": 80, "S": 19}}, {"branches": 2, "range_cm-1": [679, 697], "kinetic_energy_percent": {"O": 80, "S": 17}}, {"branches": 3, "range_cm-1": [889, 942], "kinetic_energy_percent": {"O": 75, "S": 25}}, {"branches": 1, "range_cm-1": [949, 956], "kinetic_energy_percent": {"O": 86, "S": 14}}, {"branches": 4, "range_cm-1": [1004, 1090], "kinetic_energy_percent": {"O": 76, "S": 24}}, {"branches": 8, "range_cm-1": [1098, 1311], "kinetic_energy_percent": {"O": 60, "S": 40}}], "zero_point_energy_meV_per_atom": 91.2, "vibrational_free_energy_meV_per_atom": {"50 K": 91, "100 K": 89, "200 K": 78, "298 K": 62, "600 K": -20, "1000 K": -180}, "vibrational_entropy_J_per_K_mol_atoms": {"50 K": 2.2, "100 K": 6.2, "200 K": 13.3, "298 K": 19.1, "600 K": 32.4, "1000 K": 43.9}, "isochoric_heat_capacity_J_per_K_mol_atoms": {"50 K": 3.9, "100 K": 7.9, "200 K": 12.9, "298 K": 16.2, "600 K": 21.4, "1000 K": 23.5}, "isochoric_specific_heat_at_298_K_J_per_g_K": 0.407, "mean_on_site_force_constant_N_per_m": {"La": 158, "Au": 346, "S": 1180, "O": 364}, "rms_displacement_along_one_axis_at_298_K_Å": null, "rms_displacement_along_one_axis_at_0_K_Å": null, "rms_displacement_by_axis_at_298_K_Å": null}, "ground_state": {"method": "r²SCAN", "program": "dft", "energy_above_hull_meV_per_atom": 3, "magnetic_order": "ferromagnetic", "kind_of_order_is_decided_in_this_method": false}, "notes_on_the_results": {"notes": ["No mode is imaginary at the wavevectors that were calculated. Between them the interpolation dips to 8i cm⁻¹ in a few modes, which is probably its own error. Calculated directly at q = (0, 1/4, 0), where it gave 7i, the lowest mode is 18 cm⁻¹.", "The zone's boundary is listed only where a wave doubles the cell. The softest mode there has 45% of its kinetic energy on Au, 37% on O and 17% on S, and moves the atoms mostly along b.", "The displacements are unsettled and may be far off, and the sums at 50 to 200 K are less sure than the rest, since they rest on the longest waves, which the interpolation makes too soft.", "The forces are those of its calculated ferromagnetic order at 0 K.", "The dispersion's lines are in the reciprocal axes of the conventional cell, and run from Γ up to the wave that doubles the primitive cell. A point with * is interpolated, which is least sure for the lowest branches, and can make a real mode imaginary. At ζ = 0 the longitudinal modes have their shift for that direction. Here the interpolation may well make the lowest modes too soft.", "The remaining notes are on the crystal's structure and ground state.", "The magnetic order is undecided, since the lowest states are too close to rank with confidence.", "The gap depends on the order: in r²SCAN and on the same k-points, another state, with opposed spins and no net moment, has a gap that is 0.05 eV wider.", "Without a U, the gap in r²SCAN of a compound with moments on an open d shell can be several times too narrow."]}, "run_times": {"this_property": ["r²SCAN single point, 194 runs (spin-polarised): from 35 s (23 atoms, 192 k-points) to 14 min (184 atoms, 20 k-points) on 16 vCPUs, summing to 9.2 h.", "PBEsol+U single point, 4 runs (23 atoms, spin-polarised): from 11 s (18 k-points, light settings) to 22 s (32 k-points) on 4 vCPUs (AMD EPYC), summing to 64 s.", "PBEsol+U single point, 2 runs (23 atoms, spin-polarised): 15 s (128 k-points) and 16 s (147 k-points) on 16 vCPUs (AMD EPYC).", "PBEsol+U search for the lowest filling of the orbitals, 2 runs (23 atoms, 9 k-points, spin-polarised, light settings): 9 to 10 s each on 4 vCPUs (AMD EPYC).", "PBEsol+U relaxation (23 atoms, 64 k-points, spin-polarised, 10 steps): 33 s on 16 vCPUs (AMD EPYC).", "PBEsol+U single point with band energies, 3 runs (23 atoms, 147 k-points, spin-polarised): from 14 s (bands at 15 k-points) to 33 s (bands at 120 k-points) on 16 vCPUs (AMD EPYC), summing to 73 s.", "PBEsol+U DFPT permittivity and Born charges with their ground state (23 atoms, 75 k-points, further k-points of its own for the field's response, spin-polarised): 82 s on 16 vCPUs (AMD EPYC).", "phonopy, phonon spectrum and thermal properties from given force constants (23 atoms): 7 s on 4 vCPUs (AMD EPYC).", "phonopy, phonon density of states from given force constants (23 atoms): 3 s on 4 vCPUs (AMD EPYC).", "phonopy, phonon dispersion from given force constants (23 atoms): 1 s on 4 vCPUs (AMD EPYC).", "Together these used 149 vCPU-hours."]}}